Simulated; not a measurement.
{"material": "P-4m2 AlInP₂(100) [zincblende (110)] on Pn-3m SiC₂N₄(110)", "family": "junctions of semiconductors and insulators", "design": {"substrate": "SiC2N4", "film": "AlInP2", "fit": 1}, "method": "One abrupt interface between two stoichiometric slabs in vacuum, at 0 K, with the film strained to the substrate. Indices are on the axes of each space group's standard setting. Each crystal was relaxed beforehand in r²SCAN+rVV10 in VASP. The learned potential PET-MAD ranked its faces and endings, and with D3 chose the arrangement, and but for magnetic metals and some other magnets set the film's thinning and inner displacements and each slab's far face, which DFT holds as they are. r²SCAN+rVV10 in our DFT code (PAW, 480 eV, dipole correction) relaxed up to 6 Å on each side of the interface, and the same atoms of each slab alone, for up to three pairs of endings. The values are those of the pair with the highest work of separation less the cost of its two cuts, which is the potential's less what the bare slabs gain in DFT. Band edges are those of the unstrained bulk crystals in HSE06, plus any spin–orbit shift from r²SCAN in VASP, lined up by the atoms' potentials in each slab's middle, and followed to the interface along any field there.", "check_against_measurements": {"summary": "The valence offsets were compared with published measurements on 103 pairs, whatever face was measured, and the conduction offsets on 40, many of them derived from measured gaps. They were 0.91 and 0.93 eV off (root mean square). Half of the valence offsets were within 0.38 eV, but 19 missed by over 1 eV, and the worst by 3.9 eV. Sorted afterwards, those with a face that is said to be made neutral by a partly filled plane, or with a warning of a field, did no better than predicting no change, and those with a gap of over 6 eV were about 1.2 eV off. The work and the dipole are unchecked. About a fifth of the library was added after this comparison: most of its magnets, ordered alloys and semimetals, every crystal of over 24 atoms, and those with Pr, Nd or a noble gas.", "properties": {"valence offset": {"bar": "missed, with a mean error in a change of 0.92 eV, against a bar of 0.35 and 1.76 for predicting no change", "least_change_taken_as_resolved": "0.95 eV"}, "conduction offset": {"bar": "missed, with a mean error in a change of 0.70 eV, against a bar of 0.35 and 1.42 for predicting no change", "least_change_taken_as_resolved": "0.95 eV"}}}, "warnings": ["Under this face, AlInP₂'s ordered cell has planes with unlike shares of In and Al, where a random alloy's are alike. So its bare levels and the values belong to this ordering and ending, and needn't be the alloy's.", "AlInP₂ is a small ordered cell, which stands for a crystal whose mixed atoms are usually disordered. Its gap and band edges may differ from a random one's by a few tenths of an eV.", "Nothing tests how far the two crystals would react in time, or whether this interface could be grown. Other faces, endings or oxygen contents can give very different values."], "caution": "Some of these results are doubtful; see the notes after them.", "substrate": {"formula": "SiC2N4", "space_group": "Pn-3m", "lattice_lengths_A": [6.639, 6.639, 6.639], "face": "(110)", "cells_in_the_ending": 1, "outer_planes_before_relaxing": "N, C at 1.0 Å, N at 2.0 Å (the cut goes through a plane of N₂, and leaves it partly filled, with N)", "on_the_relaxed_bare_face": "each element's outermost atom lies at a depth of 0.0 Å for N, 0.0 Å for C and 0.7 Å for Si", "hse06_gap_eV": 5.56, "r2scan_rvv10_gap_without_spin_orbit_coupling_eV": 4.79, "spin_orbit_coupling_included": false, "bare_ionisation_energy_eV": 7.15, "bare_electron_affinity_eV": 1.59}, "film": {"formula": "AlInP2", "space_group": "P-4m2", "lattice_lengths_A": [4.0, 4.0, 5.688], "face": "(100)", "cells_in_the_ending": 1, "outer_planes_before_relaxing": "AlP, InP at 2.0 Å", "on_the_relaxed_bare_face": "each element's outermost atom lies at a depth of 0.0 Å for P, 0.7 Å for Al and 2.2 Å for In", "note": "The lattice lengths are the unstrained crystal's, and the bare levels the strained film's.", "hse06_gap_eV": 2.19, "r2scan_rvv10_gap_without_spin_orbit_coupling_eV": 1.84, "spin_orbit_coupling_included": true, "bare_ionisation_energy_eV": 5.78, "bare_electron_affinity_eV": 3.59}, "fit": "3 cells of AlInP₂(100) on 1 of SiC₂N₄(110), with [011] along [001], in 62.3 Å² and 116 atoms; the film is strained by −4.2% and −4.7% in the plane and +3.5% along its normal", "values": {"valence_offset_eV": 2.08, "conduction_offset_eV": -1.29, "work_of_separation_J_per_m2": 0.76, "shortest_distance_across_A": 1.93, "interface_dipole_eV": 0.71, "alignment": "straddling (type I), with the lower conduction edge in AlInP₂ and the higher valence edge in AlInP₂"}, "standard_errors": {}, "definitions": {"valence_offset_eV": "The film's valence edge less the substrate's.", "conduction_offset_eV": "The film's conduction edge less the substrate's.", "work_of_separation_J_per_m2": "The energy to part the interface into two relaxed slabs, with the film still strained.", "shortest_distance_across_A": "The shortest distance between an atom of the substrate and one of the film.", "interface_dipole_eV": "How far joining raises the film's levels against the substrate's, from where a common vacuum level puts them."}, "search": ["the learned potential PET-MAD, with D3's dispersion, relaxed 32 placings of 2 pairs of endings, and has a work of separation of 0.70 J/m² for this one", "SiC₂N₄ ends, before relaxing and in one cell of its face, in N, C at 1.0 Å, N at 2.0 Å (the cut goes through a plane of N₂, and leaves it partly filled, with N)", "AlInP₂ ends, before relaxing and in one cell of its face, in AlP, InP at 2.0 Å", "AlInP₂'s indices are on its ordered cell's axes, and its (100) is the (110) face of its parent zincblende"], "other_endings": ["in the same DFT with AlInP₂ ending in InP, AlP at 2.0 Å, which ranks 0.25 J/m² behind: valence offset +1.67 eV, conduction offset −1.70 eV, dipole +0.11 eV and work of separation 0.50 J/m², with a bare ionisation energy of 5.59 eV for AlInP₂ and P–N nearest across (its joined cell's furthest atom, of N, moved 2.38 Å; less sure, for a field in a slab, states deep in a bare slab's gap, a rearranged joined cell, a rearranged bare slab and a slab that may have changed form)"], "bonding": "shortest distance across 1.93 Å (Al–N, the film's atom first); contacts within 1.17 times their covalent radii and 0.7 Å of both atoms' shortest: Al–N 4.8 per nm² at 1.93–2.10 Å, P–Si 1.6 per nm² at 2.20 Å", "structure": {"cell_A": [[6.639, 0.0, 0.0], [0.0, 9.39, 0.0], [0.0, 0.0, 51.2]], "symbols": "N C N Si Si C C N N N N N N C C N N Si Si C C N N N N N N C C N N Si Si C C N N N N N N C C N N Si Si C C N N N N N C N In P Al P In P Al P In P Al P In P Al P In P Al P In P Al P In P Al P In P Al P In P Al P In P Al P In P Al P In P Al P In P Al P In P Al P In P Al P", "substrate_atoms": 56, "positions_from_the_learned_potential_A": [[1.83, 4.97, 6.51], [1.46, 5.06, 7.62], [1.13, 5.14, 8.85], [6.59, 5.15, 9.95], [3.69, 0.44, 10.48], [4.73, 7.36, 10.08], [5.07, 2.67, 9.85], [3.88, 8.24, 10.33], [5.46, 6.46, 9.87], [4.66, 1.5, 9.73], [5.55, 3.74, 9.92], [2.43, 1.0, 11.38], [0.52, 5.23, 11.54], [1.7, 0.45, 12.21], [1.46, 4.98, 12.27], [0.97, 0.0, 13.02], [2.35, 4.69, 13.02], [0.0, 0.0, 14.38], [3.32, 4.69, 14.38], [4.98, 2.35, 14.38], [4.98, 7.04, 14.38], [4.29, 3.33, 14.38], [5.67, 1.37, 14.38], [4.29, 6.06, 14.38], [5.67, 8.02, 14.38], [2.35, 4.69, 15.75], [0.97, 0.0, 15.75], [1.66, 4.69, 16.73], [1.66, 0.0, 16.73], [0.97, 4.69, 17.71], [2.35, 0.0, 17.71], [0.0, 4.69, 19.08], [3.32, 0.0, 19.08], [4.98, 7.04, 19.08], [4.98, 2.35, 19.08], [4.29, 8.02, 19.08], [5.67, 6.06, 19.08], [4.29, 1.37, 19.08], [5.67, 3.33, 19.08], [2.34, 0.02, 20.47], [0.95, 4.68, 20.46], [1.27, 9.07, 20.86], [1.69, 4.74, 21.38], [0.16, 8.75, 21.25], [2.45, 4.89, 22.32], [5.97, 8.61, 22.71], [3.19, 4.1, 23.6], [4.26, 1.48, 23.01], [4.96, 6.1, 23.38], [3.7, 2.55, 23.07], [4.77, 0.39, 22.85], [4.6, 5.09, 24.04], [5.28, 7.06, 22.74], [0.36, 8.57, 24.13], [1.29, 9.38, 24.41], [2.09, 0.69, 24.91], [2.64, 8.8, 44.1], [0.39, 8.04, 44.69], [6.28, 8.57, 42.5], [4.1, 7.76, 42.42], [2.95, 8.57, 40.34], [0.56, 7.92, 40.39], [6.28, 8.56, 38.3], [4.11, 7.75, 38.31], [2.97, 8.57, 36.24], [0.59, 7.91, 36.23], [6.28, 8.56, 34.16], [4.11, 7.75, 34.16], [2.97, 8.57, 32.09], [0.59, 7.91, 32.09], [6.33, 8.54, 29.97], [4.14, 7.77, 30.04], [3.03, 8.5, 27.89], [0.61, 7.95, 27.84], [5.99, 8.87, 25.98], [3.99, 7.76, 25.73], [4.85, 2.54, 44.1], [2.6, 1.78, 44.69], [1.85, 2.32, 42.5], [6.32, 1.5, 42.42], [5.17, 2.31, 40.34], [2.77, 1.66, 40.39], [1.86, 2.3, 38.3], [6.33, 1.49, 38.31], [5.18, 2.31, 36.24], [2.8, 1.65, 36.23], [1.86, 2.3, 34.16], [6.33, 1.49, 34.16], [5.18, 2.31, 32.09], [2.8, 1.65, 32.09], [1.79, 2.33, 30.08], [6.29, 1.45, 30.06], [5.05, 2.29, 28.04], [2.72, 1.55, 28.14], [1.57, 2.05, 26.17], [5.91, 1.78, 25.83], [0.42, 5.67, 44.1], [4.82, 4.91, 44.69], [4.06, 5.45, 42.5], [1.89, 4.63, 42.42], [0.74, 5.44, 40.34], [4.99, 4.79, 40.39], [4.07, 5.43, 38.3], [1.9, 4.62, 38.31], [0.76, 5.44, 36.24], [5.01, 4.78, 36.23], [4.07, 5.43, 34.16], [1.9, 4.62, 34.16], [0.76, 5.44, 32.09], [5.01, 4.78, 32.09], [4.09, 5.47, 30.03], [1.92, 4.65, 29.96], [0.83, 5.49, 27.79], [5.08, 4.78, 28.01], [4.09, 5.52, 26.07], [2.16, 4.26, 25.58]], "relaxed_positions_A": [[1.83, 4.97, 6.51], [1.46, 5.06, 7.62], [1.13, 5.14, 8.85], [6.59, 5.15, 9.95], [3.69, 0.44, 10.48], [4.73, 7.36, 10.08], [5.07, 2.67, 9.85], [3.88, 8.24, 10.33], [5.46, 6.46, 9.87], [4.66, 1.5, 9.73], [5.55, 3.74, 9.92], [2.43, 1.0, 11.38], [0.52, 5.23, 11.54], [1.7, 0.45, 12.21], [1.46, 4.98, 12.27], [0.97, 0.0, 13.02], [2.35, 4.69, 13.02], [0.0, 0.0, 14.38], [3.32, 4.69, 14.38], [4.98, 2.35, 14.38], [4.98, 7.04, 14.38], [4.29, 3.33, 14.38], [5.67, 1.37, 14.38], [4.29, 6.06, 14.38], [5.67, 8.02, 14.38], [2.35, 4.69, 15.75], [0.97, 0.0, 15.75], [1.66, 4.69, 16.73], [1.66, 0.0, 16.73], [0.97, 4.69, 17.71], [2.35, 0.0, 17.71], [0.0, 4.69, 19.08], [3.32, 0.0, 19.08], [4.98, 7.04, 19.08], [4.98, 2.35, 19.08], [4.29, 8.02, 19.08], [5.67, 6.06, 19.08], [4.29, 1.37, 19.08], [5.67, 3.33, 19.08], [2.33, 0.04, 20.44], [0.95, 4.71, 20.46], [1.32, 9.03, 20.96], [1.78, 4.68, 21.32], [0.3, 8.65, 21.48], [2.63, 4.71, 22.17], [5.96, 8.47, 22.83], [3.2, 3.94, 23.59], [4.29, 1.35, 22.98], [4.99, 5.92, 23.4], [3.79, 2.44, 23.06], [4.75, 0.24, 22.79], [4.61, 4.94, 24.07], [5.35, 6.86, 22.77], [0.29, 8.48, 24.28], [1.23, 9.33, 24.41], [2.04, 0.75, 24.7], [2.48, 8.69, 44.13], [0.23, 7.93, 44.72], [6.12, 8.46, 42.53], [3.94, 7.65, 42.44], [2.79, 8.46, 40.37], [0.4, 7.81, 40.41], [6.12, 8.45, 38.33], [3.96, 7.64, 38.33], [2.81, 8.45, 36.26], [0.43, 7.8, 36.26], [6.12, 8.45, 34.19], [3.96, 7.64, 34.19], [2.81, 8.45, 32.12], [0.43, 7.8, 32.12], [6.14, 8.44, 30.03], [3.94, 7.68, 30.02], [2.89, 8.42, 27.85], [0.45, 7.86, 27.89], [5.85, 8.72, 26.03], [3.81, 7.67, 25.66], [4.69, 2.43, 44.13], [2.45, 1.67, 44.72], [1.69, 2.2, 42.53], [6.16, 1.39, 42.44], [5.01, 2.2, 40.37], [2.61, 1.55, 40.41], [1.7, 2.19, 38.33], [6.17, 1.38, 38.33], [5.03, 2.19, 36.26], [2.64, 1.54, 36.26], [1.7, 2.19, 34.19], [6.17, 1.38, 34.19], [5.03, 2.19, 32.12], [2.64, 1.54, 32.12], [1.66, 2.17, 30.07], [6.14, 1.37, 30.06], [4.96, 2.17, 28.01], [2.57, 1.5, 28.05], [1.47, 2.02, 26.04], [5.83, 1.64, 25.81], [0.26, 5.56, 44.13], [4.66, 4.8, 44.72], [3.91, 5.33, 42.53], [1.73, 4.52, 42.44], [0.58, 5.33, 40.37], [4.83, 4.68, 40.41], [3.91, 5.32, 38.33], [1.74, 4.51, 38.33], [0.6, 5.32, 36.26], [4.85, 4.67, 36.26], [3.91, 5.32, 34.19], [1.74, 4.51, 34.19], [0.6, 5.32, 32.12], [4.85, 4.67, 32.12], [3.93, 5.37, 30.06], [1.76, 4.51, 29.99], [0.56, 5.4, 27.98], [4.86, 4.65, 28.0], [3.93, 5.41, 25.99], [1.95, 4.23, 25.38]], "largest_force_eV_per_A": 0.03}, "notes_on_the_results": {"warnings": ["The slab of SiC₂N₄ carries a field, by which its levels are put 0.32 eV higher at the interface than in its middle. The values are less sure for that.", "Alone, the slab of SiC₂N₄ has states deep in its gap, as a face that isn't fully reconstructed does. Its bare levels, the dipole and the work may therefore be far from a real surface's, and so may the line-up where the crystals hardly bond.", "The joined cell has rearranged, moving an atom of N in SiC₂N₄ by 2.5 Å, and another search could end elsewhere.", "Alone, the slab of SiC₂N₄ has rearranged, moving an atom of N by 3.4 Å. Its bare levels are that slab's, and the work is measured against it."]}, "run_times": ["structure search with the learned potential PET-MAD and D3 (116 atoms): 803 s on 16 vCPUs (AMD EPYC).", "r²SCAN+rVV10 potentials and edges of a bulk crystal in our DFT code, 2 runs (4 to 14 atoms): 5 s each on 16 vCPUs (AMD EPYC).", "HSE06 band edges of a bulk crystal in our DFT code, 2 runs (4 to 14 atoms): 7 s each on 16 vCPUs (AMD EPYC).", "r²SCAN+rVV10 relaxation of a slab in our DFT code, 6 runs (56 to 116 atoms): 38 to 609 s each on 16 vCPUs (AMD EPYC, Intel Xeon).", "r²SCAN+rVV10 single point of a slab in our DFT code, 5 runs (56 to 116 atoms): 17 to 131 s each on 16 vCPUs (AMD EPYC)."]}